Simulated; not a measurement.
{"formula": "Cm5Nb2O12", "space_group": "C2/m", "property": "altermagnetism and spin splitting", "method": {"name": "r²SCAN", "program": "dft", "known_error": "Its classing of a given order agreed with a second analysis for all 137 antiferromagnets in our tests, so it is as sure as the calculated order and structure."}, "notes": ["These values belong to the calculated collinear order, which may well not be the real one, and another order would have others.", "The values leave out spin–orbit coupling.", "The remaining notes are on the crystal's structure and ground state.", "Nearly all the compounds of Cm from which the hull is built are copies of like elements' compounds, so a missing competing phase is likelier than usual.", "r²SCAN can choose the wrong magnetic order, or give one to a crystal that really has none."], "caution": "The crystal's structure or ground state is in some doubt; see the notes after the results.", "structure": {"cell": {"a": 12.667, "b": 6.014, "c": 7.61, "beta": 107.48}, "sites": [["Cm", "2a", 0, 0, 0], ["Cm", "4i", 0.3042, 0, 0.139], ["Cm", "4i", 0.3082, 0, 0.6713], ["Nb", "4h", 0, 0.2348, 0.5], ["O", "4i", -0.0003, 0, 0.3093], ["O", "4i", 0.499, 0, 0.6801], ["O", "8j", 0.1549, 0.2509, 0.0762], ["O", "8j", 0.1614, 0.2622, 0.5812]], "relaxed_in": "r²SCAN", "starting_structure": "a guess, made by putting other elements into another crystal's structure, with its cell estimated from like compounds, by learned potentials and a fit to DFT's volumes"}, "values": {"is_altermagnet": false, "largest_spin_moment_within_a_sphere_μB": 6.41}, "ground_state": {"method": "r²SCAN", "program": "dft", "energy_above_hull_meV_per_atom": 1, "magnetic_order": "antiferromagnetic", "kind_of_order_is_decided_in_this_method": false}, "notes_on_the_results": {"notes": ["In the calculated order, spins are opposed in all of the Cm2–Cm3 pairs at 3.57 Å and in all of the Cm1–Cm2 pairs at 3.68 Å. An element's sites are numbered as they come in the structure. The real crystal's pattern can be another.", "It isn't an altermagnet, since a translation takes one spin's atoms to the other's, which makes the two spins' bands the same at every k-point. None of the orders that were searched is one.", "The remaining notes are on the crystal's structure and ground state.", "The magnetic order is undecided, since the lowest states are too close to rank with confidence.", "The gap depends on the order: in r²SCAN and on the same k-points, another state, with a net moment of 6.0 μB per formula unit, has a gap that is 0.19 eV narrower.", "At its size, the gap in r²SCAN is typically 20 to 40% too narrow, by our tests, and can be under half the real one."]}}